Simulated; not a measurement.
{"material": "C2/c Y₂SiO₅(11-1) on P6₃/mmc LiO(10-10)", "family": "junctions of semiconductors and insulators", "design": {"substrate": "LiO", "film": "Y2SiO5", "fit": 1}, "method": "One abrupt interface between two stoichiometric slabs in vacuum, at 0 K, with the film strained to the substrate. Indices are on the axes of each space group's standard setting. Each crystal was relaxed beforehand in r²SCAN+rVV10 in VASP. The learned potential PET-MAD ranked its faces and endings, and with D3 chose the arrangement, and but for magnetic metals and some other magnets set the film's thinning and inner displacements and each slab's far face, which DFT holds as they are. r²SCAN+rVV10 in our DFT code (PAW, 480 eV, dipole correction) relaxed up to 6 Å on each side of the interface, and the same atoms of each slab alone, for up to three pairs of endings. The values are those of the pair with the highest work of separation less the cost of its two cuts, which is the potential's less what the bare slabs gain in DFT. Band edges are those of the unstrained bulk crystals in HSE06, plus any spin–orbit shift from r²SCAN in VASP, lined up by the atoms' potentials in each slab's middle, and followed to the interface along any field there.", "check_against_measurements": {"summary": "The valence offsets were compared with published measurements on 103 pairs, whatever face was measured, and the conduction offsets on 40, many of them derived from measured gaps. They were 0.91 and 0.93 eV off (root mean square). Half of the valence offsets were within 0.38 eV, but 19 missed by over 1 eV, and the worst by 3.9 eV. Sorted afterwards, those with a face that is said to be made neutral by a partly filled plane, or with a warning of a field, did no better than predicting no change, and those with a gap of over 6 eV were about 1.2 eV off. The work and the dipole are unchecked. About a fifth of the library was added after this comparison: most of its magnets, ordered alloys and semimetals, every crystal of over 24 atoms, and those with Pr, Nd or a noble gas.", "properties": {"valence offset": {"bar": "missed, with a mean error in a change of 0.92 eV, against a bar of 0.35 and 1.76 for predicting no change", "least_change_taken_as_resolved": "0.95 eV"}, "conduction offset": {"bar": "missed, with a mean error in a change of 0.70 eV, against a bar of 0.35 and 1.42 for predicting no change", "least_change_taken_as_resolved": "0.95 eV"}}}, "known_limit": "Our DFT code often warns that a k-mesh, which is shifted off Γ, lacks the crystal's symmetry. For 107 bulk crystals with that warning, the HSE06 gaps were within 0.1 eV of VASP's. Its effect on the slabs is untested.", "warnings": ["Only those faces of Y₂SiO₅ that have small cells were tried, so it may have one of lower energy.", "Nothing tests how far the two crystals would react in time, or whether this interface could be grown. Other faces, endings or oxygen contents can give very different values."], "caution": "Some of these results are doubtful; see the notes after them.", "substrate": {"formula": "LiO", "space_group": "P6_3/mmc", "lattice_lengths_A": [3.1, 3.1, 7.562], "face": "(10-10)", "cells_in_the_ending": 1, "outer_planes_before_relaxing": "Li, O₂ at 0.9 Å, Li₂ at 1.8 Å, LiO₂ at 2.7 Å", "on_the_relaxed_bare_face": "each element's outermost atom lies at a depth of 0.0 Å for Li and 0.7 Å for O", "hse06_gap_eV": 4.36, "r2scan_rvv10_gap_without_spin_orbit_coupling_eV": 2.72, "spin_orbit_coupling_included": false, "bare_ionisation_energy_eV": 4.74, "bare_electron_affinity_eV": 0.38}, "film": {"formula": "Y2SiO5", "space_group": "C2/c", "lattice_lengths_A": [14.412, 6.704, 10.377], "face": "(11-1)", "cells_in_the_ending": 1, "outer_planes_before_relaxing": "YO₂, YSiO₃ at 0.9 Å, Y₂O at 1.6 Å, O₂ at 2.1 Å (the cut goes through a plane of YO₃, and leaves it partly filled, with YO₂)", "on_the_relaxed_bare_face": "each element's outermost atom lies at a depth of 0.0 Å for O, 0.4 Å for Y and 1.1 Å for Si", "note": "The lattice lengths are the unstrained crystal's, and the bare levels the strained film's.", "hse06_gap_eV": 6.56, "r2scan_rvv10_gap_without_spin_orbit_coupling_eV": 5.42, "spin_orbit_coupling_included": true, "bare_ionisation_energy_eV": 6.98, "bare_electron_affinity_eV": 0.42}, "fit": "1 cell of Y₂SiO₅(11-1) on 3 of LiO(10-10), with [1-10] along [0001], in 70.3 Å² and 272 atoms; the film is strained by −2.4% and −5.0% in the plane and +3.6% along its normal", "values": {"valence_offset_eV": -0.93, "conduction_offset_eV": 1.26, "work_of_separation_J_per_m2": 1.03, "shortest_distance_across_A": 1.86, "interface_dipole_eV": 1.31, "alignment": "straddling (type I), with the lower conduction edge in LiO and the higher valence edge in LiO"}, "standard_errors": {}, "definitions": {"valence_offset_eV": "The film's valence edge less the substrate's.", "conduction_offset_eV": "The film's conduction edge less the substrate's.", "work_of_separation_J_per_m2": "The energy to part the interface into two relaxed slabs, with the film still strained.", "shortest_distance_across_A": "The shortest distance between an atom of the substrate and one of the film.", "interface_dipole_eV": "How far joining raises the film's levels against the substrate's, from where a common vacuum level puts them."}, "search": ["the learned potential PET-MAD, with D3's dispersion, relaxed 32 placings, and has a work of separation of 1.15 J/m² for this one", "LiO ends, before relaxing and in one cell of its face, in Li, O₂ at 0.9 Å, Li₂ at 1.8 Å, LiO₂ at 2.7 Å", "Y₂SiO₅ ends, before relaxing and in one cell of its face, in YO₂, YSiO₃ at 0.9 Å, Y₂O at 1.6 Å, O₂ at 2.1 Å (the cut goes through a plane of YO₃, and leaves it partly filled, with YO₂)"], "other_endings": [], "bonding": "shortest distance across 1.86 Å (O–Li, the film's atom first); contacts within 1.17 times their covalent radii and 0.7 Å of both atoms' shortest: O–Li 8.5 per nm² at 1.86–2.07 Å, Y–O 7.1 per nm² at 2.30–2.97 Å, Y–Li 1.4 per nm² at 2.91 Å", "structure": {"cell_A": [[0.0, 7.562, 0.0], [-9.301, 0.0, 0.0], [0.0, 0.0, 53.76]], "symbols": "Li O O Li Li Li O O Li O O Li Li Li O O Li O O Li Li Li O O Li O O Li Li Li O O Li O O Li Li Li O O Li O O Li Li O O Li Li O O Li Li Li O O Li O O Li Li Li O O Li O O Li Li Li O O Li O O Li Li Li O O Li O O Li Li Li O O Li O O Li Li O O Li Li O O Li Li Li O O Li O O Li Li Li O O Li O O Li Li Li O O Li O O Li Li Li O O Li O O Li Li Li O O Li O O Li Li O O Li O O Y O O Y O Si O Y Y O O O Si O O Si O O O Y Y O Si O Y O O Y O O O O Y O O Y O Si O Y Y O O O Si O O Si O O O Y Y O Si O Y O O Y O O O O Y O O Y O Si O Y Y O O O Si O O Si O O O Y Y O Si O Y O O Y O O O O Y O O Y O Si O Y Y O O O Si O O Si O O O Y Y O Si O Y O O Y O O", "substrate_atoms": 144, "positions_from_the_learned_potential_A": [[-4.64, 5.67, 7.02], [-6.19, 4.9, 7.74], [-6.19, 6.44, 7.73], [-4.65, 0.04, 8.7], [-4.66, 3.74, 8.71], [-3.1, 5.67, 9.52], [-3.1, 2.65, 9.45], [-3.1, 1.13, 9.45], [-4.65, 1.89, 10.35], [-4.65, 4.91, 10.39], [-4.65, 6.43, 10.39], [-3.1, 0.03, 11.27], [-3.1, 3.76, 11.28], [-4.65, 5.67, 12.16], [-4.65, 2.66, 12.16], [-4.65, 1.12, 12.16], [-6.2, 1.89, 13.06], [-6.2, 4.9, 13.06], [-6.2, 6.44, 13.06], [-4.65, 0.0, 13.95], [-4.65, 3.78, 13.95], [-3.1, 5.67, 14.85], [-3.1, 2.66, 14.85], [-3.1, 1.12, 14.85], [-4.65, 1.89, 15.74], [-4.65, 4.9, 15.74], [-4.65, 6.44, 15.74], [-3.1, 0.0, 16.64], [-3.1, 3.78, 16.64], [-4.65, 5.67, 17.53], [-4.65, 2.66, 17.53], [-4.65, 1.12, 17.53], [-6.21, 1.88, 18.4], [-6.2, 4.89, 18.36], [-6.2, 6.42, 18.4], [-4.65, 7.52, 19.31], [-4.67, 3.76, 19.27], [-3.03, 5.69, 20.29], [-3.13, 2.64, 20.16], [-3.11, 1.12, 20.24], [-4.75, 1.87, 21.1], [-4.62, 4.86, 20.94], [-4.63, 6.37, 21.05], [-6.11, 7.4, 21.71], [-5.87, 4.6, 22.41], [-4.81, 2.23, 22.98], [-4.75, 0.72, 22.89], [-6.48, 1.82, 23.63], [-1.54, 5.67, 7.02], [-3.09, 4.9, 7.74], [-3.09, 6.44, 7.73], [-1.55, 0.04, 8.7], [-1.56, 3.74, 8.71], [-9.3, 5.67, 9.52], [-0.0, 2.65, 9.45], [-9.3, 1.13, 9.45], [-1.55, 1.89, 10.35], [-1.55, 4.91, 10.39], [-1.55, 6.43, 10.39], [-9.3, 0.03, 11.27], [-0.0, 3.76, 11.28], [-1.55, 5.67, 12.16], [-1.55, 2.66, 12.16], [-1.55, 1.12, 12.16], [-3.1, 1.89, 13.06], [-3.1, 4.9, 13.06], [-3.1, 6.44, 13.06], [-1.55, 0.0, 13.95], [-1.55, 3.78, 13.95], [-0.0, 5.67, 14.85], [-0.0, 2.66, 14.85], [-0.0, 1.12, 14.85], [-1.55, 1.89, 15.74], [-1.55, 4.9, 15.74], [-1.55, 6.44, 15.74], [-0.0, 0.0, 16.64], [-0.0, 3.78, 16.64], [-1.55, 5.67, 17.53], [-1.55, 2.66, 17.53], [-1.55, 1.12, 17.53], [-3.12, 1.87, 18.41], [-3.05, 4.9, 18.46], [-3.08, 6.43, 18.46], [-1.52, 0.08, 19.28], [-1.54, 3.66, 19.21], [-0.02, 5.73, 20.33], [-0.04, 2.72, 20.12], [-0.02, 1.19, 20.26], [-1.53, 2.0, 21.15], [-1.5, 4.98, 21.98], [-1.55, 6.38, 21.39], [-3.07, 0.02, 21.93], [-3.4, 3.66, 21.79], [-2.04, 2.67, 22.81], [-1.83, 1.21, 23.12], [-3.33, 1.86, 23.95], [-7.74, 5.67, 7.02], [-9.29, 4.9, 7.74], [-9.29, 6.44, 7.73], [-7.75, 0.04, 8.7], [-7.76, 3.74, 8.71], [-6.2, 5.67, 9.52], [-6.2, 2.65, 9.45], [-6.2, 1.13, 9.45], [-7.75, 1.89, 10.35], [-7.75, 4.91, 10.39], [-7.75, 6.43, 10.39], [-6.2, 0.03, 11.27], [-6.2, 3.76, 11.28], [-7.75, 5.67, 12.16], [-7.75, 2.66, 12.16], [-7.75, 1.12, 12.16], [-9.3, 1.89, 13.06], [-9.3, 4.9, 13.06], [-9.3, 6.44, 13.06], [-7.75, 0.0, 13.95], [-7.75, 3.78, 13.95], [-6.2, 5.67, 14.85], [-6.2, 2.66, 14.85], [-6.2, 1.12, 14.85], [-7.75, 1.89, 15.74], [-7.75, 4.9, 15.74], [-7.75, 6.44, 15.74], [-6.2, 0.0, 16.64], [-6.2, 3.78, 16.64], [-7.75, 5.67, 17.53], [-7.75, 2.66, 17.53], [-7.75, 1.12, 17.53], [-9.28, 1.89, 18.41], [-0.03, 4.93, 18.5], [-0.01, 6.46, 18.48], [-7.78, 0.02, 19.39], [-7.77, 3.83, 19.31], [-6.16, 5.59, 20.13], [-6.19, 2.65, 20.13], [-6.23, 1.12, 20.19], [-7.75, 2.08, 21.0], [-7.65, 5.1, 21.1], [-7.79, 6.61, 21.17], [-0.05, 7.27, 22.32], [-8.68, 4.24, 22.41], [-7.21, 3.65, 23.5], [-7.89, 2.54, 22.77], [-0.14, 2.01, 23.64], [-6.24, 0.36, 46.74], [-1.8, 5.2, 46.46], [-8.26, 0.78, 46.35], [-4.32, 4.35, 45.53], [-3.95, 6.82, 45.88], [-6.08, 5.77, 45.77], [-0.51, 2.32, 45.78], [-3.11, 5.46, 45.59], [-8.27, 6.41, 45.63], [-4.85, 1.1, 45.18], [-0.27, 4.77, 44.98], [-7.29, 4.08, 44.77], [-7.37, 1.48, 44.51], [-2.91, 1.86, 44.52], [-1.3, 1.9, 44.43], [-2.5, 5.48, 44.03], [-5.89, 6.89, 43.88], [-6.9, 2.87, 43.78], [-5.34, 2.58, 43.54], [-1.06, 3.16, 43.4], [-0.73, 0.56, 43.72], [-8.01, 7.51, 42.93], [-3.42, 3.62, 43.01], [-9.14, 5.68, 42.86], [-5.25, 6.57, 42.4], [-7.57, 2.86, 42.29], [-1.83, 6.7, 42.27], [-5.07, 5.0, 42.19], [-3.91, 7.43, 42.2], [-0.09, 3.92, 41.56], [-6.35, 7.21, 41.38], [-2.12, 4.77, 41.29], [-3.94, 2.72, 40.99], [-8.95, 0.28, 40.86], [-6.0, 3.55, 40.72], [-2.11, 0.01, 40.11], [-1.0, 2.44, 40.15], [-4.2, 0.76, 40.1], [-7.84, 4.65, 40.04], [-0.78, 0.89, 39.86], [-6.12, 1.78, 39.48], [-2.65, 3.8, 39.36], [-7.31, 7.55, 39.26], [-5.22, 6.8, 38.86], [-5.05, 4.21, 38.78], [-0.7, 4.62, 38.55], [-8.4, 4.57, 38.52], [-0.22, 0.65, 38.33], [-3.53, 1.94, 38.17], [-4.65, 5.59, 38.0], [-3.04, 5.53, 37.96], [-8.0, 5.94, 37.73], [-7.83, 3.35, 37.65], [-5.74, 2.6, 37.25], [-1.1, 6.36, 37.14], [-6.92, 0.81, 37.03], [-2.97, 1.7, 36.65], [-5.2, 5.5, 36.47], [-8.85, 1.83, 36.41], [-2.73, 0.15, 36.36], [-1.63, 2.58, 36.4], [-7.04, 6.6, 35.79], [-4.09, 2.31, 35.65], [-9.11, 7.43, 35.52], [-1.61, 5.44, 35.2], [-6.63, 2.99, 35.07], [-3.67, 6.26, 34.93], [-9.09, 2.73, 34.32], [-7.98, 5.16, 34.36], [-1.87, 3.48, 34.31], [-5.51, 7.37, 34.25], [-7.75, 3.6, 34.07], [-3.8, 4.49, 33.69], [-0.32, 6.51, 33.57], [-4.98, 2.7, 33.47], [-2.89, 1.95, 33.07], [-2.72, 6.93, 32.99], [-7.68, 7.34, 32.76], [-6.07, 7.28, 32.73], [-7.19, 3.37, 32.54], [-1.2, 4.65, 32.38], [-2.32, 0.74, 32.21], [-0.72, 0.69, 32.17], [-5.67, 1.09, 31.94], [-5.5, 6.07, 31.86], [-3.41, 5.32, 31.46], [-8.07, 1.51, 31.35], [-4.6, 3.53, 31.24], [-0.64, 4.42, 30.86], [-2.88, 0.65, 30.68], [-6.52, 4.54, 30.62], [-0.41, 2.86, 30.57], [-8.61, 5.29, 30.61], [-4.72, 1.76, 30.0], [-1.77, 5.03, 29.86], [-6.78, 2.58, 29.73], [-8.61, 0.55, 29.42], [-4.38, 5.65, 29.32], [-1.34, 1.41, 29.17], [-6.85, 5.52, 28.61], [-5.61, 0.32, 28.49], [-8.95, 6.16, 28.52], [-3.17, 2.41, 28.36], [-5.48, 6.29, 28.3], [-1.63, 7.21, 27.88], [-7.29, 1.66, 27.72], [-2.77, 5.36, 27.69], [-0.72, 4.72, 27.17], [-0.36, 2.09, 27.28], [-5.38, 2.71, 27.07], [-3.81, 2.45, 26.86], [-4.92, 5.91, 26.82], [-8.34, 7.28, 26.65], [-0.06, 3.47, 26.43], [-7.76, 3.57, 26.5], [-3.29, 3.78, 26.09], [-3.43, 1.25, 25.83], [-1.22, 0.46, 25.81], [-5.94, 4.11, 25.38], [-2.48, 6.38, 25.31], [-7.65, 7.34, 25.16], [-0.67, 3.19, 24.97], [-4.64, 7.03, 24.89], [-6.79, 6.06, 24.72], [-6.53, 0.96, 25.28], [-2.3, 4.59, 24.21], [-8.92, 0.11, 24.19], [-4.44, 5.01, 23.85]], "relaxed_positions_A": [[-4.64, 5.67, 7.02], [-6.19, 4.9, 7.74], [-6.19, 6.44, 7.73], [-4.65, 0.04, 8.7], [-4.66, 3.74, 8.71], [-3.1, 5.67, 9.52], [-3.1, 2.65, 9.45], [-3.1, 1.13, 9.45], [-4.65, 1.89, 10.35], [-4.65, 4.91, 10.39], [-4.65, 6.43, 10.39], [-3.1, 0.03, 11.27], [-3.1, 3.76, 11.28], [-4.65, 5.67, 12.16], [-4.65, 2.66, 12.16], [-4.65, 1.12, 12.16], [-6.2, 1.89, 13.06], [-6.2, 4.9, 13.06], [-6.2, 6.44, 13.06], [-4.65, 0.0, 13.95], [-4.65, 3.78, 13.95], [-3.1, 5.67, 14.85], [-3.1, 2.66, 14.85], [-3.1, 1.12, 14.85], [-4.65, 1.89, 15.74], [-4.65, 4.9, 15.74], [-4.65, 6.44, 15.74], [-3.1, 0.0, 16.64], [-3.1, 3.78, 16.64], [-4.65, 5.67, 17.53], [-4.65, 2.66, 17.53], [-4.65, 1.12, 17.53], [-6.21, 1.88, 18.41], [-6.2, 4.89, 18.37], [-6.2, 6.42, 18.41], [-4.66, 7.52, 19.32], [-4.68, 3.73, 19.3], [-3.1, 5.64, 20.26], [-3.17, 2.63, 20.21], [-3.12, 1.11, 20.23], [-4.77, 1.8, 21.12], [-4.62, 4.83, 20.98], [-4.66, 6.33, 21.1], [-6.14, 7.4, 21.75], [-5.88, 4.7, 22.49], [-4.8, 2.22, 23.01], [-4.74, 0.71, 22.89], [-6.48, 1.85, 23.66], [-1.54, 5.67, 7.02], [-3.09, 4.9, 7.74], [-3.09, 6.44, 7.73], [-1.55, 0.04, 8.7], [-1.56, 3.74, 8.71], [-9.3, 5.67, 9.52], [-0.0, 2.65, 9.45], [-9.3, 1.13, 9.45], [-1.55, 1.89, 10.35], [-1.55, 4.91, 10.39], [-1.55, 6.43, 10.39], [-9.3, 0.03, 11.27], [-0.0, 3.76, 11.28], [-1.55, 5.67, 12.16], [-1.55, 2.66, 12.16], [-1.55, 1.12, 12.16], [-3.1, 1.89, 13.06], [-3.1, 4.9, 13.06], [-3.1, 6.44, 13.06], [-1.55, 0.0, 13.95], [-1.55, 3.78, 13.95], [0.0, 5.67, 14.85], [0.0, 2.66, 14.85], [0.0, 1.12, 14.85], [-1.55, 1.89, 15.74], [-1.55, 4.9, 15.74], [-1.55, 6.44, 15.74], [0.0, 0.0, 16.64], [0.0, 3.78, 16.64], [-1.55, 5.67, 17.53], [-1.55, 2.66, 17.53], [-1.55, 1.12, 17.53], [-3.12, 1.87, 18.43], [-3.06, 4.9, 18.45], [-3.08, 6.43, 18.47], [-1.49, 0.1, 19.33], [-1.54, 3.68, 19.2], [0.03, 5.71, 20.33], [-0.05, 2.76, 20.11], [-0.03, 1.23, 20.25], [-1.52, 2.02, 21.18], [-1.13, 5.42, 22.47], [-1.58, 6.24, 21.29], [-3.04, -0.01, 21.93], [-3.61, 3.53, 21.99], [-2.02, 2.75, 22.84], [-1.84, 1.26, 23.1], [-3.3, 1.89, 24.01], [-7.74, 5.67, 7.02], [-9.29, 4.9, 7.74], [-9.29, 6.44, 7.73], [-7.75, 0.04, 8.7], [-7.76, 3.74, 8.71], [-6.2, 5.67, 9.52], [-6.2, 2.65, 9.45], [-6.2, 1.13, 9.45], [-7.75, 1.89, 10.35], [-7.75, 4.91, 10.39], [-7.75, 6.43, 10.39], [-6.2, 0.03, 11.27], [-6.2, 3.76, 11.28], [-7.75, 5.67, 12.16], [-7.75, 2.66, 12.16], [-7.75, 1.12, 12.16], [-9.3, 1.89, 13.06], [-9.3, 4.9, 13.06], [-9.3, 6.44, 13.06], [-7.75, 0.0, 13.95], [-7.75, 3.78, 13.95], [-6.2, 5.67, 14.85], [-6.2, 2.66, 14.85], [-6.2, 1.12, 14.85], [-7.75, 1.89, 15.74], [-7.75, 4.9, 15.74], [-7.75, 6.44, 15.74], [-6.2, 0.0, 16.64], [-6.2, 3.78, 16.64], [-7.75, 5.67, 17.53], [-7.75, 2.66, 17.53], [-7.75, 1.12, 17.53], [-9.28, 1.9, 18.42], [-0.02, 4.93, 18.5], [-0.01, 6.46, 18.48], [-7.8, 0.04, 19.42], [-7.76, 3.82, 19.33], [-6.16, 5.59, 20.14], [-6.2, 2.63, 20.14], [-6.26, 1.11, 20.2], [-7.78, 2.13, 21.05], [-7.63, 5.09, 21.12], [-7.79, 6.59, 21.19], [-0.09, 7.1, 22.47], [-8.61, 4.38, 22.55], [-7.15, 3.66, 23.57], [-7.89, 2.62, 22.82], [-0.14, 2.02, 23.65], [-6.23, 0.37, 46.81], [-1.79, 5.21, 46.52], [-8.24, 0.79, 46.42], [-4.31, 4.36, 45.6], [-3.94, 6.83, 45.94], [-6.07, 5.78, 45.83], [-0.5, 2.33, 45.84], [-3.1, 5.47, 45.65], [-8.26, 6.42, 45.69], [-4.84, 1.11, 45.25], [-0.26, 4.78, 45.04], [-7.28, 4.09, 44.83], [-7.36, 1.49, 44.57], [-2.89, 1.87, 44.59], [-1.29, 1.91, 44.49], [-2.49, 5.49, 44.09], [-5.88, 6.9, 43.94], [-6.89, 2.88, 43.84], [-5.32, 2.59, 43.6], [-1.05, 3.17, 43.47], [-0.72, 0.57, 43.79], [-8.0, 7.52, 43.0], [-3.4, 3.63, 43.07], [-9.13, 5.69, 42.93], [-5.24, 6.58, 42.47], [-7.56, 2.87, 42.36], [-1.82, 6.71, 42.34], [-5.06, 5.01, 42.25], [-3.9, 7.44, 42.26], [-0.08, 3.93, 41.62], [-6.33, 7.22, 41.44], [-2.11, 4.78, 41.35], [-3.92, 2.73, 41.06], [-8.94, 0.29, 40.92], [-5.99, 3.56, 40.78], [-2.1, 0.02, 40.17], [-0.99, 2.45, 40.21], [-4.19, 0.77, 40.17], [-7.83, 4.66, 40.1], [-0.76, 0.9, 39.92], [-6.11, 1.79, 39.54], [-2.63, 3.81, 39.43], [-7.29, 7.56, 39.32], [-5.21, 6.81, 38.92], [-5.03, 4.22, 38.84], [-0.69, 4.63, 38.61], [-8.39, 4.58, 38.58], [-0.2, 0.66, 38.4], [-3.51, 1.95, 38.24], [-4.63, 5.6, 38.06], [-3.03, 5.54, 38.03], [-7.98, 5.95, 37.8], [-7.82, 3.36, 37.71], [-5.72, 2.61, 37.31], [-1.08, 6.36, 37.21], [-6.91, 0.82, 37.09], [-2.95, 1.71, 36.72], [-5.19, 5.5, 36.54], [-8.83, 1.83, 36.47], [-2.72, 0.16, 36.42], [-1.62, 2.59, 36.47], [-7.03, 6.61, 35.86], [-4.08, 2.32, 35.72], [-9.09, 7.44, 35.58], [-1.6, 5.45, 35.27], [-6.62, 3.0, 35.13], [-3.66, 6.27, 34.99], [-9.07, 2.74, 34.38], [-7.97, 5.17, 34.42], [-1.86, 3.49, 34.38], [-5.5, 7.38, 34.31], [-7.74, 3.61, 34.13], [-3.79, 4.5, 33.75], [-0.31, 6.52, 33.64], [-4.97, 2.71, 33.53], [-2.88, 1.96, 33.13], [-2.71, 6.94, 33.05], [-7.67, 7.35, 32.82], [-6.06, 7.29, 32.79], [-7.18, 3.37, 32.61], [-1.19, 4.66, 32.45], [-2.31, 0.75, 32.27], [-0.7, 0.7, 32.24], [-5.66, 1.1, 32.01], [-5.49, 6.08, 31.92], [-3.4, 5.33, 31.52], [-8.06, 1.52, 31.42], [-4.58, 3.54, 31.3], [-0.63, 4.43, 30.93], [-2.87, 0.66, 30.75], [-6.51, 4.55, 30.68], [-0.4, 2.87, 30.63], [-8.6, 5.3, 30.68], [-4.71, 1.77, 30.07], [-1.76, 5.04, 29.93], [-6.77, 2.59, 29.79], [-8.59, 0.55, 29.49], [-4.36, 5.66, 29.37], [-1.32, 1.4, 29.26], [-6.84, 5.51, 28.66], [-5.61, 0.32, 28.56], [-8.92, 6.16, 28.58], [-3.15, 2.4, 28.42], [-5.47, 6.3, 28.36], [-1.59, 7.23, 27.95], [-7.27, 1.67, 27.8], [-2.75, 5.39, 27.75], [-0.71, 4.75, 27.17], [-0.33, 2.11, 27.4], [-5.37, 2.72, 27.15], [-3.8, 2.47, 26.93], [-4.91, 5.94, 26.87], [-8.29, 7.31, 26.71], [-0.05, 3.45, 26.5], [-7.75, 3.57, 26.54], [-3.29, 3.81, 26.17], [-3.41, 1.28, 25.88], [-1.19, 0.51, 25.89], [-5.92, 4.13, 25.46], [-2.47, 6.42, 25.41], [-7.62, 7.37, 25.21], [-0.7, 3.08, 25.07], [-4.61, 7.05, 24.93], [-6.76, 6.08, 24.75], [-6.48, 0.98, 25.31], [-2.24, 4.61, 24.32], [-8.89, 0.16, 24.26], [-4.38, 5.0, 23.9]], "largest_force_eV_per_A": 0.065}, "notes_on_the_results": {"warnings": ["In the slab of Y₂SiO₅, the elements' potentials have shifted from the bulk's by amounts that differ by 0.31 eV, and their mean places its edges.", "Y₂SiO₅'s bare levels, and so the dipole, are those of its partly filled plane, and may be far from a real surface's. So may the line-up, where the crystals hardly bond.", "The joined cell has rearranged, moving an atom of O in LiO by 1.5 Å, and another search could end elsewhere."]}, "run_times": ["structure search with the learned potential PET-MAD and D3 (272 atoms): 1,506 s on 16 vCPUs (AMD EPYC).", "r²SCAN+rVV10 potentials and edges of a bulk crystal in our DFT code, 2 runs (8 to 32 atoms): 4 to 22 s each on 16 vCPUs (AMD EPYC, Intel Xeon).", "HSE06 band edges of a bulk crystal in our DFT code (8 atoms): 3 s on 16 vCPUs (AMD EPYC).", "HSE06 band edges of a bulk crystal in our DFT code (32 atoms): 7 s on 60 vCPUs (AMD EPYC).", "r²SCAN+rVV10 relaxation of a slab in our DFT code, 3 runs (128 to 272 atoms): 44 to 818 s each on 16 vCPUs (AMD EPYC, Intel Xeon).", "r²SCAN+rVV10 single point of a slab in our DFT code, 3 runs (128 to 272 atoms): 70 to 308 s each on 16 vCPUs (AMD EPYC, Intel Xeon)."]}